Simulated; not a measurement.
{"series": "Thermal ALD from MoF5 and SiH2I2", "what_changes": "the film or its face", "about": "These values are gathered from the members' own records, and the series may have further members that aren't given here. A pair of members is compared in the methods that have both. The methods disagree on it if two put it in opposite orders, each by more than any stated margin, and it's otherwise too close to tell if one is within that margin. Signs are counted likewise. A percentage is null where the mean size is within the margin. Agreement between methods doesn't show that they're right.", "quantities": [{"quantity": "the lowest temperature at which the film grows, limited or not, in K", "methods_and_checks": ["Our own mean-field simulations of thermal ALD on one face of the film, every 25 °C from 50 to 650 °C, with rate constants from plane-wave DFT: rev-vdW-DF2's structures and vibrations, and each functional's single points. Doses are 10 Pa of the precursor for 2 s and 100 Pa of each co-reactant for 10 s. optB88-vdW is close kin to rev-vdW-DF2, and RPBE has no dispersion, which can give a molecule a false barrier to landing. The model has only the film's own surface and buries free carbon only where a quantity says so, so it can miss the decomposition that ends a real window. It assumes that by-products never return, so that an uphill cycle can run, that a dose of Si or B limits itself, and that just one layer of a compound film can react in a cycle, and mixes freely. It also assumes that H and a co-reactant's own species don't crowd the precursor's, though in DFT's layers they do. Many windows rest on that, so a note gives rev-vdW-DF2's value with shared crowding where it differs. Each cycle has its own list of steps, whose choice can change a carbon-bearing precursor's growth hundreds of times, and decide whether there is any. A full layer can jam, since a step's products need their whole size in it, which can give a false lack of growth. Growth can be very sensitive to those sizes: making one residue 7% smaller cut one cycle's a hundredfold, and giving fragments that differ only in H their own sizes, in place of one, moved some onsets by over 200 K, in several functionals alike. Growth counts as the film's where it's near its composition, the precursor doesn't go on depositing with its residues, and no one foreign solid stays favoured, with over one atom a nm² of its foreign elements on the face, through all the doses (in unlimited growth, the precursor's) of the last cycle, or of most of the last ones where they swing. One usually is after some dose, so a real film may be impure. Growth doesn't count as self-limited where a longer dose of the precursor, or of a co-reactant with Al or Zn, was found to raise the deposit steeply, to several layers. All four functionals put every checked deposition from a halide, a carbonyl or RuO4 too far uphill, by about half of its enthalpy's mean size, so a lack of growth, or etching, may be false even where they agree. This model missed our pass mark against published processes (70% of each outcome right, and temperatures within 50 K, better than guessing their median and 75% in order). So did an earlier version, whose cases guided its changes. It ran at its own doses, on flat faces, and is fitted to no case, but wasn't built blind to any. Growth counted, self-limited or not, at any temperature that the paper tried, unless one foreign solid stayed favoured. The figures are rev-vdW-DF2's. Its new cases are too few for a pass. Of 6 processes that grew the metal, it grew it in 3, but all of those are just old cases with one more dose. In 6 that grew an oxide or a nitride, it grew no metal, but nothing else either. For 7 precursors, its temperatures of decomposition were a mean 219 K from the published ones (42% of the absolute temperature; +162 K with its sign), or 120 K (23%; +40 K) if their carbon can become graphite, against 85 K for guessing their median. Many of the published ones are only upper bounds, and one is disputed. On the old cases, which are no test of the changes, it grew the metal in 19 of the 24 that did (RPBE in 4, and rev-vdW-DF2 in 2 if every adsorbate crowds every other), and wrongly in 3 of the 11 that didn't. It was off by 78 K (16%; +58 K) in 18 lowest reported temperatures of growth, against 47 K for guessing, and by 267 K (50%; +255 K) in 8 of decomposition, or 126 K (24%; +37 K) with graphite, against 86 K. Temperatures outside 50 to 650 °C count as those ends, and without graphite 9 of the 15 precursors didn't decompose below 650 °C. Most of the processes that grew the metal burn the ligands of Ru, Rh or Ir, and none confirms the model's growth from a chloride, or of a silicide or an aluminide. The model also missed our pass mark on published processes for Co, Cu, Ni, Pt, W and four nitrides, with no silicide or aluminide among them. They were listed beforehand, but the model was then changed after runs on closely related cycles, and a few weren't calculated. In rev-vdW-DF2 it grew the metal in 13 of 15 that did (7 if every adsorbate crowds every other, and 4 in RPBE), though two of those were only a Cu precursor's own decomposition. The count stayed at 13 until more of nitrogen's steps were added, which made it 14, but that came after these results had been seen, so the gain is no test. It grew the metal in just 2 of 12 more that had been set aside as poorer tests. It grew a conducting nitride in 2 of 10 that did, and only from 450 °C. Of 28 that gave an oxide, another nitride or nothing, it wrongly grew the conductor in 11 (4 with that crowding), and nothing in 14. With O₂ or O₃ as the only co-reactant, all 12 processes of Co, Cu, Ni and W really gave oxides, but it gave the metal in 7. It was off by a mean 122 K (23% of the absolute temperature; +89 K with its sign) in 11 lowest reported temperatures of growth, most of all on the nitrides, against 79 K for guessing their median. In 11 temperatures of decomposition, many only bounds and none on Cu or Ni, it was off by 264 K (51%; +264 K), or 135 K (26%; +84 K) with graphite, against 66 K. Those figures count as 650 °C the 2 that didn't grow below that, and the 7 that didn't decompose (1 with graphite)."], "members": [{"member": "Mo₃Si(110)", "note": "None up to 923 K in rev-vdW-DF2, r²SCAN+rVV10, optB88-vdW and RPBE. MoF4 leaves as fast as its vapour pressure in the model allows at 100 °C in rev-vdW-DF2; 200 to 250 °C in r²SCAN+rVV10; 150 to 200 °C in optB88-vdW. That rate is an upper bound, and the pressure can be several powers of ten off, so any etching, onset or end of growth there is unsure. In rev-vdW-DF2 at 175 to 400 °C a dose converts or removes nearly all of the main solid in the one layer within reach, so with a deeper reach it might go on. Near or below the simulated amounts of F*, DFT's layers rebuild the face or react, so their saturation is unsure, and a real face may go on reacting."}, {"member": "Mo₅Si₃(110)", "note": "None up to 923 K in rev-vdW-DF2, r²SCAN+rVV10, optB88-vdW and RPBE. Any metal from the precursor by itself grows at this compound face's rates, though it would soon cover the face, so such growth may be false. That rate is an upper bound, and the pressure can be several powers of ten off, so any etching, onset or end of growth there is unsure. Growth counts as self-limited at 300 to 650 °C in r²SCAN+rVV10, though it's unlimited at a lower temperature. Only thresholds tell the two apart, so it may still rise in step with the dose. In rev-vdW-DF2 at 250 to 400 °C a dose converts or removes nearly all of the main solid in the one layer within reach, so with a deeper reach it might go on. Near or below the simulated amounts of F*, DFT's layers rebuild the face or react, so their saturation is unsure, and a real face may go on reacting."}, {"member": "hexagonal MoSi₂(10-11)", "note": "None up to 923 K in RPBE. With shared crowding, 723 K. MoF4 leaves as fast as its vapour pressure in the model allows at 100 °C in rev-vdW-DF2; 150 °C in optB88-vdW. That rate is an upper bound, and the pressure can be several powers of ten off, so any etching, onset or end of growth there is unsure. In rev-vdW-DF2 at 300 to 400 °C a dose converts or removes nearly all of the main solid in the one layer within reach, so with a deeper reach it might go on. Near or below the simulated amounts of F* and I*, DFT's layers rebuild the face or react, so their saturation is unsure, and a real face may go on reacting.", "rev-vdW-DF2": 623.0, "r²SCAN+rVV10": 723.0, "optB88-vdW": 623.0}, {"member": "tetragonal MoSi₂(110)", "note": "With shared crowding, 423 K. Any metal from the precursor by itself grows at this compound face's rates, though it would soon cover the face, so such growth may be false. That rate is an upper bound, and the pressure can be several powers of ten off, so any etching, onset or end of growth there is unsure. In rev-vdW-DF2 at 175 to 400 °C a dose converts or removes nearly all of the main solid in the one layer within reach, so with a deeper reach it might go on.", "rev-vdW-DF2": 348.0, "r²SCAN+rVV10": 423.0, "optB88-vdW": 373.0, "RPBE": 423.0}, {"member": "tetragonal MoSi₂(112)", "note": "None up to 923 K in RPBE. With shared crowding, none. Any metal from the precursor by itself grows at this compound face's rates, though it would soon cover the face, so such growth may be false. That rate is an upper bound, and the pressure can be several powers of ten off, so any etching, onset or end of growth there is unsure. Growth counts as self-limited at 550 to 650 °C in rev-vdW-DF2; 500 to 650 °C in r²SCAN+rVV10; 475 to 650 °C in optB88-vdW, though it's unlimited at a lower temperature. Only thresholds tell the two apart, so it may still rise in step with the dose. At 600 °C in r²SCAN+rVV10; 525 °C in optB88-vdW the cycles don't settle, but swing, and their mean is given. Such swings need the model's uniform layer, and may not be real. Up to 400 °C the film is etched as MoF4 in only some functionals (400 °C in RPBE), so that may be their error. Near or below the simulated amounts of F*, DFT's layers rebuild the face or react, so their saturation is unsure, and a real face may go on reacting.", "rev-vdW-DF2": 823.0, "r²SCAN+rVV10": 873.0, "optB88-vdW": 798.0}], "agreement": {"margin": 25.0, "all methods but RPBE": {"on_each_member's_sign": {"agree": 3, "disagree": 0}, "on_each_pair's_order": {"agree": 3, "disagree": 0}}, "all methods": {"on_each_member's_sign": {"agree": 3, "disagree": 0}, "on_each_pair's_order": {"agree": 3, "disagree": 0}}, "r²SCAN+rVV10 against rev-vdW-DF2": {"on_each_member's_sign": {"agree": 3, "disagree": 0}, "on_each_pair's_order": {"agree": 3, "disagree": 0}, "mean_difference": 75.0, "mean_absolute_difference_as_percent_of_the_mean_size": 12.5, "mean_absolute_difference_in_changes_between_members_as_percent_of_their_mean_size": 10.5}, "optB88-vdW against rev-vdW-DF2": {"on_each_member's_sign": {"agree": 3, "disagree": 0}, "on_each_pair's_order": {"agree": 3, "disagree": 0}, "mean_difference": 0.0, "mean_absolute_difference_as_percent_of_the_mean_size": 2.8, "mean_absolute_difference_in_changes_between_members_as_percent_of_their_mean_size": 10.5}}}, {"quantity": "the lowest temperature at which the precursor by itself goes on depositing its metal, or a carbide, nitride, oxide or phosphide of it, in K", "methods_and_checks": ["Our own mean-field simulations of thermal ALD on one face of the film, every 25 °C from 50 to 650 °C, with rate constants from plane-wave DFT: rev-vdW-DF2's structures and vibrations, and each functional's single points. Doses are 10 Pa of the precursor for 2 s and 100 Pa of each co-reactant for 10 s. optB88-vdW is close kin to rev-vdW-DF2, and RPBE has no dispersion, which can give a molecule a false barrier to landing. The model has only the film's own surface and buries free carbon only where a quantity says so, so it can miss the decomposition that ends a real window. It assumes that by-products never return, so that an uphill cycle can run, that a dose of Si or B limits itself, and that just one layer of a compound film can react in a cycle, and mixes freely. It also assumes that H and a co-reactant's own species don't crowd the precursor's, though in DFT's layers they do. Many windows rest on that, so a note gives rev-vdW-DF2's value with shared crowding where it differs. Each cycle has its own list of steps, whose choice can change a carbon-bearing precursor's growth hundreds of times, and decide whether there is any. A full layer can jam, since a step's products need their whole size in it, which can give a false lack of growth. Growth can be very sensitive to those sizes: making one residue 7% smaller cut one cycle's a hundredfold, and giving fragments that differ only in H their own sizes, in place of one, moved some onsets by over 200 K, in several functionals alike. Growth counts as the film's where it's near its composition, the precursor doesn't go on depositing with its residues, and no one foreign solid stays favoured, with over one atom a nm² of its foreign elements on the face, through all the doses (in unlimited growth, the precursor's) of the last cycle, or of most of the last ones where they swing. One usually is after some dose, so a real film may be impure. Growth doesn't count as self-limited where a longer dose of the precursor, or of a co-reactant with Al or Zn, was found to raise the deposit steeply, to several layers. All four functionals put every checked deposition from a halide, a carbonyl or RuO4 too far uphill, by about half of its enthalpy's mean size, so a lack of growth, or etching, may be false even where they agree. This model missed our pass mark against published processes (70% of each outcome right, and temperatures within 50 K, better than guessing their median and 75% in order). So did an earlier version, whose cases guided its changes. It ran at its own doses, on flat faces, and is fitted to no case, but wasn't built blind to any. Growth counted, self-limited or not, at any temperature that the paper tried, unless one foreign solid stayed favoured. The figures are rev-vdW-DF2's. Its new cases are too few for a pass. Of 6 processes that grew the metal, it grew it in 3, but all of those are just old cases with one more dose. In 6 that grew an oxide or a nitride, it grew no metal, but nothing else either. For 7 precursors, its temperatures of decomposition were a mean 219 K from the published ones (42% of the absolute temperature; +162 K with its sign), or 120 K (23%; +40 K) if their carbon can become graphite, against 85 K for guessing their median. Many of the published ones are only upper bounds, and one is disputed. On the old cases, which are no test of the changes, it grew the metal in 19 of the 24 that did (RPBE in 4, and rev-vdW-DF2 in 2 if every adsorbate crowds every other), and wrongly in 3 of the 11 that didn't. It was off by 78 K (16%; +58 K) in 18 lowest reported temperatures of growth, against 47 K for guessing, and by 267 K (50%; +255 K) in 8 of decomposition, or 126 K (24%; +37 K) with graphite, against 86 K. Temperatures outside 50 to 650 °C count as those ends, and without graphite 9 of the 15 precursors didn't decompose below 650 °C. Most of the processes that grew the metal burn the ligands of Ru, Rh or Ir, and none confirms the model's growth from a chloride, or of a silicide or an aluminide. The model also missed our pass mark on published processes for Co, Cu, Ni, Pt, W and four nitrides, with no silicide or aluminide among them. They were listed beforehand, but the model was then changed after runs on closely related cycles, and a few weren't calculated. In rev-vdW-DF2 it grew the metal in 13 of 15 that did (7 if every adsorbate crowds every other, and 4 in RPBE), though two of those were only a Cu precursor's own decomposition. The count stayed at 13 until more of nitrogen's steps were added, which made it 14, but that came after these results had been seen, so the gain is no test. It grew the metal in just 2 of 12 more that had been set aside as poorer tests. It grew a conducting nitride in 2 of 10 that did, and only from 450 °C. Of 28 that gave an oxide, another nitride or nothing, it wrongly grew the conductor in 11 (4 with that crowding), and nothing in 14. With O₂ or O₃ as the only co-reactant, all 12 processes of Co, Cu, Ni and W really gave oxides, but it gave the metal in 7. It was off by a mean 122 K (23% of the absolute temperature; +89 K with its sign) in 11 lowest reported temperatures of growth, most of all on the nitrides, against 79 K for guessing their median. In 11 temperatures of decomposition, many only bounds and none on Cu or Ni, it was off by 264 K (51%; +264 K), or 135 K (26%; +84 K) with graphite, against 66 K. Those figures count as 650 °C the 2 that didn't grow below that, and the 7 that didn't decompose (1 with graphite)."], "members": [{"member": "Mo₃Si(110)", "note": "None up to 923 K in rev-vdW-DF2, r²SCAN+rVV10, optB88-vdW and RPBE. MoF4 leaves as fast as its vapour pressure in the model allows at 100 °C in rev-vdW-DF2; 150 °C in optB88-vdW. That rate is an upper bound, and the pressure can be several powers of ten off, so any etching, onset or end of growth there is unsure. Near or below the simulated amounts of F*, DFT's layers rebuild the face or react, so their saturation is unsure, and a real face may go on reacting."}, {"member": "Mo₅Si₃(110)", "note": "None up to 923 K in rev-vdW-DF2, optB88-vdW and RPBE. Any metal from the precursor by itself grows at this compound face's rates, though it would soon cover the face, so such growth may be false. That rate is an upper bound, and the pressure can be several powers of ten off, so any etching, onset or end of growth there is unsure. Near or below the simulated amounts of F*, DFT's layers rebuild the face or react, so their saturation is unsure, and a real face may go on reacting.", "r²SCAN+rVV10": 523.0}, {"member": "hexagonal MoSi₂(10-11)", "note": "None up to 923 K in rev-vdW-DF2, r²SCAN+rVV10, optB88-vdW and RPBE. MoF4 leaves as fast as its vapour pressure in the model allows at 100 °C in rev-vdW-DF2; 150 °C in optB88-vdW. That rate is an upper bound, and the pressure can be several powers of ten off, so any etching, onset or end of growth there is unsure. Near or below the simulated amounts of F*, DFT's layers rebuild the face or react, so their saturation is unsure, and a real face may go on reacting."}, {"member": "tetragonal MoSi₂(110)", "note": "None up to 923 K in r²SCAN+rVV10 and RPBE. Any metal from the precursor by itself grows at this compound face's rates, though it would soon cover the face, so such growth may be false. That rate is an upper bound, and the pressure can be several powers of ten off, so any etching, onset or end of growth there is unsure.", "rev-vdW-DF2": 698.0, "optB88-vdW": 698.0}, {"member": "tetragonal MoSi₂(112)", "note": "None up to 923 K in RPBE. Perhaps lower in rev-vdW-DF2 and optB88-vdW. Any metal from the precursor by itself grows at this compound face's rates, though it would soon cover the face, so such growth may be false. That rate is an upper bound, and the pressure can be several powers of ten off, so any etching, onset or end of growth there is unsure. Near or below the simulated amounts of F*, DFT's layers rebuild the face or react, so their saturation is unsure, and a real face may go on reacting.", "rev-vdW-DF2": 323.0, "r²SCAN+rVV10": 398.0, "optB88-vdW": 323.0}]}, {"quantity": "the width of the film's window of self-limited growth up to 400 °C, in K (25 for each temperature in it)", "methods_and_checks": ["Our own mean-field simulations of thermal ALD on one face of the film, every 25 °C from 50 to 650 °C, with rate constants from plane-wave DFT: rev-vdW-DF2's structures and vibrations, and each functional's single points. Doses are 10 Pa of the precursor for 2 s and 100 Pa of each co-reactant for 10 s. optB88-vdW is close kin to rev-vdW-DF2, and RPBE has no dispersion, which can give a molecule a false barrier to landing. The model has only the film's own surface and buries free carbon only where a quantity says so, so it can miss the decomposition that ends a real window. It assumes that by-products never return, so that an uphill cycle can run, that a dose of Si or B limits itself, and that just one layer of a compound film can react in a cycle, and mixes freely. It also assumes that H and a co-reactant's own species don't crowd the precursor's, though in DFT's layers they do. Many windows rest on that, so a note gives rev-vdW-DF2's value with shared crowding where it differs. Each cycle has its own list of steps, whose choice can change a carbon-bearing precursor's growth hundreds of times, and decide whether there is any. A full layer can jam, since a step's products need their whole size in it, which can give a false lack of growth. Growth can be very sensitive to those sizes: making one residue 7% smaller cut one cycle's a hundredfold, and giving fragments that differ only in H their own sizes, in place of one, moved some onsets by over 200 K, in several functionals alike. Growth counts as the film's where it's near its composition, the precursor doesn't go on depositing with its residues, and no one foreign solid stays favoured, with over one atom a nm² of its foreign elements on the face, through all the doses (in unlimited growth, the precursor's) of the last cycle, or of most of the last ones where they swing. One usually is after some dose, so a real film may be impure. Growth doesn't count as self-limited where a longer dose of the precursor, or of a co-reactant with Al or Zn, was found to raise the deposit steeply, to several layers. All four functionals put every checked deposition from a halide, a carbonyl or RuO4 too far uphill, by about half of its enthalpy's mean size, so a lack of growth, or etching, may be false even where they agree. This model missed our pass mark against published processes (70% of each outcome right, and temperatures within 50 K, better than guessing their median and 75% in order). So did an earlier version, whose cases guided its changes. It ran at its own doses, on flat faces, and is fitted to no case, but wasn't built blind to any. Growth counted, self-limited or not, at any temperature that the paper tried, unless one foreign solid stayed favoured. The figures are rev-vdW-DF2's. Its new cases are too few for a pass. Of 6 processes that grew the metal, it grew it in 3, but all of those are just old cases with one more dose. In 6 that grew an oxide or a nitride, it grew no metal, but nothing else either. For 7 precursors, its temperatures of decomposition were a mean 219 K from the published ones (42% of the absolute temperature; +162 K with its sign), or 120 K (23%; +40 K) if their carbon can become graphite, against 85 K for guessing their median. Many of the published ones are only upper bounds, and one is disputed. On the old cases, which are no test of the changes, it grew the metal in 19 of the 24 that did (RPBE in 4, and rev-vdW-DF2 in 2 if every adsorbate crowds every other), and wrongly in 3 of the 11 that didn't. It was off by 78 K (16%; +58 K) in 18 lowest reported temperatures of growth, against 47 K for guessing, and by 267 K (50%; +255 K) in 8 of decomposition, or 126 K (24%; +37 K) with graphite, against 86 K. Temperatures outside 50 to 650 °C count as those ends, and without graphite 9 of the 15 precursors didn't decompose below 650 °C. Most of the processes that grew the metal burn the ligands of Ru, Rh or Ir, and none confirms the model's growth from a chloride, or of a silicide or an aluminide. The model also missed our pass mark on published processes for Co, Cu, Ni, Pt, W and four nitrides, with no silicide or aluminide among them. They were listed beforehand, but the model was then changed after runs on closely related cycles, and a few weren't calculated. In rev-vdW-DF2 it grew the metal in 13 of 15 that did (7 if every adsorbate crowds every other, and 4 in RPBE), though two of those were only a Cu precursor's own decomposition. The count stayed at 13 until more of nitrogen's steps were added, which made it 14, but that came after these results had been seen, so the gain is no test. It grew the metal in just 2 of 12 more that had been set aside as poorer tests. It grew a conducting nitride in 2 of 10 that did, and only from 450 °C. Of 28 that gave an oxide, another nitride or nothing, it wrongly grew the conductor in 11 (4 with that crowding), and nothing in 14. With O₂ or O₃ as the only co-reactant, all 12 processes of Co, Cu, Ni and W really gave oxides, but it gave the metal in 7. It was off by a mean 122 K (23% of the absolute temperature; +89 K with its sign) in 11 lowest reported temperatures of growth, most of all on the nitrides, against 79 K for guessing their median. In 11 temperatures of decomposition, many only bounds and none on Cu or Ni, it was off by 264 K (51%; +264 K), or 135 K (26%; +84 K) with graphite, against 66 K. Those figures count as 650 °C the 2 that didn't grow below that, and the 7 that didn't decompose (1 with graphite)."], "members": [{"member": "Mo₃Si(110)", "note": "MoF4 leaves as fast as its vapour pressure in the model allows at 100 °C in rev-vdW-DF2; 200 to 250 °C in r²SCAN+rVV10; 150 to 200 °C in optB88-vdW. That rate is an upper bound, and the pressure can be several powers of ten off, so any etching, onset or end of growth there is unsure. In rev-vdW-DF2 at 175 to 400 °C a dose converts or removes nearly all of the main solid in the one layer within reach, so with a deeper reach it might go on. Near or below the simulated amounts of F*, DFT's layers rebuild the face or react, so their saturation is unsure, and a real face may go on reacting.", "rev-vdW-DF2": 0.0, "r²SCAN+rVV10": 0.0, "optB88-vdW": 0.0, "RPBE": 0.0}, {"member": "Mo₅Si₃(110)", "note": "Any metal from the precursor by itself grows at this compound face's rates, though it would soon cover the face, so such growth may be false. That rate is an upper bound, and the pressure can be several powers of ten off, so any etching, onset or end of growth there is unsure. Growth counts as self-limited at 300 to 650 °C in r²SCAN+rVV10, though it's unlimited at a lower temperature. Only thresholds tell the two apart, so it may still rise in step with the dose. In rev-vdW-DF2 at 250 to 400 °C a dose converts or removes nearly all of the main solid in the one layer within reach, so with a deeper reach it might go on. Near or below the simulated amounts of F*, DFT's layers rebuild the face or react, so their saturation is unsure, and a real face may go on reacting.", "rev-vdW-DF2": 0.0, "r²SCAN+rVV10": 0.0, "optB88-vdW": 0.0, "RPBE": 0.0}, {"member": "hexagonal MoSi₂(10-11)", "note": "With shared crowding, 0 K. MoF4 leaves as fast as its vapour pressure in the model allows at 100 °C in rev-vdW-DF2; 150 °C in optB88-vdW. That rate is an upper bound, and the pressure can be several powers of ten off, so any etching, onset or end of growth there is unsure. In rev-vdW-DF2 at 300 to 400 °C a dose converts or removes nearly all of the main solid in the one layer within reach, so with a deeper reach it might go on. Near or below the simulated amounts of F* and I*, DFT's layers rebuild the face or react, so their saturation is unsure, and a real face may go on reacting.", "rev-vdW-DF2": 75.0, "r²SCAN+rVV10": 0.0, "optB88-vdW": 75.0, "RPBE": 0.0}, {"member": "tetragonal MoSi₂(110)", "note": "Any metal from the precursor by itself grows at this compound face's rates, though it would soon cover the face, so such growth may be false. That rate is an upper bound, and the pressure can be several powers of ten off, so any etching, onset or end of growth there is unsure. In rev-vdW-DF2 at 175 to 400 °C a dose converts or removes nearly all of the main solid in the one layer within reach, so with a deeper reach it might go on.", "RPBE": 150.0}, {"member": "tetragonal MoSi₂(112)", "note": "Any metal from the precursor by itself grows at this compound face's rates, though it would soon cover the face, so such growth may be false. That rate is an upper bound, and the pressure can be several powers of ten off, so any etching, onset or end of growth there is unsure. Growth counts as self-limited at 550 to 650 °C in rev-vdW-DF2; 500 to 650 °C in r²SCAN+rVV10; 475 to 650 °C in optB88-vdW, though it's unlimited at a lower temperature. Only thresholds tell the two apart, so it may still rise in step with the dose. At 600 °C in r²SCAN+rVV10; 525 °C in optB88-vdW the cycles don't settle, but swing, and their mean is given. Such swings need the model's uniform layer, and may not be real. Up to 400 °C the film is etched as MoF4 in only some functionals (400 °C in RPBE), so that may be their error. Near or below the simulated amounts of F*, DFT's layers rebuild the face or react, so their saturation is unsure, and a real face may go on reacting.", "rev-vdW-DF2": 0.0, "r²SCAN+rVV10": 0.0, "optB88-vdW": 0.0, "RPBE": 0.0}]}]}